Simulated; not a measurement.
{"formula": "CsSr4(BO3)3", "space_group": "Ama2", "property": "orbital make-up of the electronic states", "method": {"name": "r²SCAN, with Löwdin's projections of the states", "program": "our DFT code", "known_error": "In our tests on 61 crystals, our DFT code and VASP agreed within 0.05 eV on a centre and 1 point on a share nine times in ten, but another choice of orbitals often changes a share by 10 to 60% of itself, and typically moves a centre by 0.1 eV, or by 0.3 for an early metal's d and 0.7 for a metal's p."}, "notes": ["Our DFT code projects the states on free atoms' orbitals, made orthogonal by Löwdin's method, and our own script averages over energy, so counts and shares are approximate.", "A shell's centre is the mean energy of the middle 80% of its filled states, over all its element's atoms, and its marks are the means around their 10% and 90% points. Its count includes its share of the bonds, so a formally empty shell has one too.", "What a shell has below the lowest energy that is counted, as in the 2s bands of N, O and F, is left out, so its count can be short.", "Energies are from the valence-band top, and states are counted down to −12 eV, or −17 for Cs 5p. A shell may have gaps between its marks, so its centre is a mean and needn't be a level. Weight in a distant band can pull a mark far out, and the centre too.", "The shares of the highest filled and the lowest empty state are means over any states that are degenerate with them. Those within 0.3 eV can differ, since a flatter band nearby can outweigh that state.", "The rest of the states lies in shells that aren't named, such as most elements' outer s, or in no orbital, as between the atoms. At the lowest empty state it is so large that the named shells are a poor description. Most metals' empty p shells aren't projected on, so their neighbours' counts and shares take in part of that weight.", "The empty d shell of Sr is projected on for the shares, and not for the counts.", "The empty d shell of Cs isn't projected on, so the other atoms' shares take in part of that weight.", "The d shell of Sr is wide enough to take in part of the neighbours' states, so its weight in the filled states can be too high.", "These states are calculated without spin–orbit coupling, which would split Cs 5p.", "The remaining notes are on the crystal's structure and ground state.", "The gap in r²SCAN is typically 20 to 30% too narrow, by our tests."], "structure": {"cell": {"a": 11.066, "b": 12.274, "c": 6.943}, "sites": [["Cs", "4b", 0.25, 0.0831, 0.0045], ["Sr", "4a", 0, 0, 0.4838], ["Sr", "4b", 0.25, 0.3513, 0.2608], ["Sr", "8c", 0.03, 0.2863, 0.6309], ["B", "4a", 0, 0, 0.9165], ["B", "4b", 0.25, 0.1254, 0.4512], ["B", "4b", 0.25, 0.3305, 0.8433], ["O", "4a", 0, 0, 0.1145], ["O", "4b", 0.25, 0.0383, 0.5727], ["O", "4b", 0.25, 0.3464, 0.6479], ["O", "8c", 0.0264, 0.4046, 0.3169], ["O", "8c", 0.1414, 0.1704, 0.382], ["O", "8c", 0.1414, 0.3167, 0.9432]], "relaxed_in": "r²SCAN", "starting_structure": "a guess, made by putting other elements into another crystal's structure, and relaxing or resizing it with learned potentials"}, "values": {"filled_shells": {"Cs 5p": {"electrons_per_atom": 5.9, "centre_eV": -7.26, "lower_mark_eV": -7.6, "upper_mark_eV": -5.2}, "B 2p": {"electrons_per_atom": 1.1, "centre_eV": -3.84, "lower_mark_eV": -5.5, "upper_mark_eV": -3.0}, "O 2p": {"electrons_per_atom": 5.1, "centre_eV": -2.24, "lower_mark_eV": -4.9, "upper_mark_eV": -0.5}}, "shares_within_0.3_eV_of_the_valence_band_top_percent": {"O 2p": 94, "Sr 4d": 5, "the rest": 2}, "shares_within_0.3_eV_of_the_conduction_band_bottom_percent": {"Sr 4d": 45, "B 2p": 12, "O 2p": 7, "the rest": 35}, "shares_of_the_highest_filled_state_percent": {"O 2p": 96, "Sr 4d": 2, "the rest": 2}, "shares_of_the_lowest_empty_state_percent": {"Sr 4d": 16, "O 2p": 1, "B 2p": 1, "the rest": 81}}, "ground_state": {"method": "r²SCAN", "program": "our DFT code", "energy_above_hull_meV_per_atom": 0, "magnetic_order": "none"}, "notes_on_the_results": {"notes": ["The highest energy at which Cs 5p holds most of the states is −7.01 eV, and the next band begins 1.10 eV above that."]}, "run_times": {"this_property": ["Our DFT code, r²SCAN single point with density of states, 2 runs (34 atoms, 48 k-points, 405-point k-mesh for the density of states): 2.6 to 3.2 min each on 16 vCPUs (Intel Xeon).", "Of these, the runs added for the analysis of the shells (methods run: r²SCAN) used 41 vCPU-minutes.", "Of these, the runs added for the analysis of the band edges (methods run: r²SCAN) used 52 vCPU-minutes.", "A calculation may also rest on runs that weren't added for it."]}}